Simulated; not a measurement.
{"material": "Fddd Sc₂Se₃(001) on Ia-3 Y₂O₃(110)", "family": "junctions of semiconductors and insulators", "design": {"substrate": "Y2O3", "film": "Sc2Se3", "fit": 1}, "method": "One abrupt interface between two stoichiometric slabs in vacuum, at 0 K, with the film strained to the substrate. Indices are on the axes of each space group's standard setting. Each crystal was relaxed beforehand in r²SCAN+rVV10 in VASP. The learned potential PET-MAD ranked its faces and endings, and with D3 chose the arrangement, and but for magnetic metals and some other magnets set the film's thinning and inner displacements and each slab's far face, which DFT holds as they are. r²SCAN+rVV10 in our DFT code (PAW, 480 eV, dipole correction) relaxed up to 6 Å on each side of the interface, and the same atoms of each slab alone, for up to three pairs of endings. The values are those of the pair with the highest work of separation less the cost of its two cuts, which is the potential's less what the bare slabs gain in DFT. Band edges are those of the unstrained bulk crystals in HSE06, plus any spin–orbit shift from r²SCAN in VASP, lined up by the atoms' potentials in each slab's middle, and followed to the interface along any field there.", "check_against_measurements": {"summary": "The valence offsets were compared with published measurements on 103 pairs, whatever face was measured, and the conduction offsets on 40, many of them derived from measured gaps. They were 0.91 and 0.93 eV off (root mean square). Half of the valence offsets were within 0.38 eV, but 19 missed by over 1 eV, and the worst by 3.9 eV. Sorted afterwards, those with a face that is said to be made neutral by a partly filled plane, or with a warning of a field, did no better than predicting no change, and those with a gap of over 6 eV were about 1.2 eV off. The work and the dipole are unchecked. About a fifth of the library was added after this comparison: most of its magnets, ordered alloys and semimetals, every crystal of over 24 atoms, and those with Pr, Nd or a noble gas.", "properties": {"valence offset": {"bar": "missed, with a mean error in a change of 0.92 eV, against a bar of 0.35 and 1.76 for predicting no change", "least_change_taken_as_resolved": "0.95 eV"}, "conduction offset": {"bar": "missed, with a mean error in a change of 0.70 eV, against a bar of 0.35 and 1.42 for predicting no change", "least_change_taken_as_resolved": "0.95 eV"}}}, "known_limit": "Our DFT code often warns that a k-mesh, which is shifted off Γ, lacks the crystal's symmetry. For 107 bulk crystals with that warning, the HSE06 gaps were within 0.1 eV of VASP's. Its effect on the slabs is untested.", "warnings": ["Only those faces of Y₂O₃ that have small cells were tried, so it may have one of lower energy.", "Nothing tests how far the two crystals would react in time, or whether this interface could be grown. Other faces, endings or oxygen contents can give very different values."], "substrate": {"formula": "Y2O3", "space_group": "Ia-3", "lattice_lengths_A": [10.585, 10.585, 10.585], "face": "(110)", "cells_in_the_ending": 1, "outer_planes_before_relaxing": "Y₃O₃, YO₃ at 0.4 Å, YO₃ at 1.9 Å, Y₃O₂ at 2.2 Å", "on_the_relaxed_bare_face": "each element's outermost atom lies at a depth of 0.0 Å for O and 0.1 Å for Y", "hse06_gap_eV": 5.68, "r2scan_rvv10_gap_without_spin_orbit_coupling_eV": 4.61, "spin_orbit_coupling_included": true, "bare_ionisation_energy_eV": 5.92, "bare_electron_affinity_eV": 0.24}, "film": {"formula": "Sc2Se3", "space_group": "Fddd", "lattice_lengths_A": [7.689, 10.84, 23.003], "face": "(001)", "cells_in_the_ending": 1, "outer_planes_before_relaxing": "ScSe₂, Sc₂Se₂ at 1.9 Å", "on_the_relaxed_bare_face": "each element's outermost atom lies at a depth of 0.0 Å for Se and 0.4 Å for Sc", "note": "The lattice lengths are the unstrained crystal's, and the bare levels the strained film's.", "hse06_gap_eV": 1.25, "r2scan_rvv10_gap_without_spin_orbit_coupling_eV": 0.9, "spin_orbit_coupling_included": true, "bare_ionisation_energy_eV": 5.36, "bare_electron_affinity_eV": 4.11}, "fit": "4 cells of Sc₂Se₃(001) on 2 of Y₂O₃(110), with [010] along [001], in 158.5 Å² and 360 atoms; the film is strained by −2.4% and −2.6% in the plane and +1.4% along its normal", "values": {"valence_offset_eV": 2.43, "conduction_offset_eV": -2.0, "work_of_separation_J_per_m2": 1.16, "shortest_distance_across_A": 1.97, "interface_dipole_eV": 1.88, "alignment": "straddling (type I), with the lower conduction edge in Sc₂Se₃ and the higher valence edge in Sc₂Se₃"}, "standard_errors": {}, "definitions": {"valence_offset_eV": "The film's valence edge less the substrate's.", "conduction_offset_eV": "The film's conduction edge less the substrate's.", "work_of_separation_J_per_m2": "The energy to part the interface into two relaxed slabs, with the film still strained.", "shortest_distance_across_A": "The shortest distance between an atom of the substrate and one of the film.", "interface_dipole_eV": "How far joining raises the film's levels against the substrate's, from where a common vacuum level puts them."}, "search": ["the learned potential PET-MAD, with D3's dispersion, relaxed 32 placings of 2 pairs of endings, and has a work of separation of 1.25 J/m² for this one", "Y₂O₃ ends, before relaxing and in one cell of its face, in Y₃O₃, YO₃ at 0.4 Å, YO₃ at 1.9 Å, Y₃O₂ at 2.2 Å", "Sc₂Se₃ ends, before relaxing and in one cell of its face, in ScSe₂, Sc₂Se₂ at 1.9 Å"], "other_endings": ["in the same DFT with Y₂O₃ ending in YO₃, Y₃O₂ at 0.4 Å, O at 0.6 Å, Y₃O₃ at 2.1 Å, which ranks 0.12 J/m² behind: valence offset +2.33 eV, conduction offset −2.10 eV, dipole +1.60 eV and work of separation 1.04 J/m², with a bare ionisation energy of 6.10 eV for Y₂O₃ and Sc–O nearest across (its joined cell's furthest atom, of O, moved 0.82 Å)"], "bonding": "shortest distance across 1.97 Å (Sc–O, the film's atom first); contacts within 1.17 times their covalent radii and 0.7 Å of both atoms' shortest: Sc–O 3.2 per nm² at 1.97–2.12 Å, Se–Y 9.5 per nm² at 2.97–3.55 Å", "structure": {"cell_A": [[6.111, 8.643, 0.0], [-12.223, 8.643, 0.0], [0.0, 0.0, 53.76]], "symbols": "O Y O O Y Y O O Y O Y O O O Y Y O O O Y O Y O O Y Y O O Y O Y O O O Y Y O O O Y O Y O O Y Y O O Y O Y O O O Y Y O O O Y O Y O O Y Y O O Y O Y O O O Y Y O O O Y O Y O O Y Y O O Y O Y O O O Y Y O O O Y O Y O O Y Y O O Y O Y O O O Y Y O O O Y O Y O O Y Y O O Y O Y O O O Y Y O O O Y O Y O O Y Y O O Y O Y O O O Y Y O O O Y O Y O O Y Y O O Y O Y O O O Y Y O O O Y O Y O O Y Y O O Y O Y O O O Y Y O O O Y Sc Se Se Sc Se Se Sc Se Se Sc Sc Se Se Sc Se Se Sc Se Se Sc Sc Se Se Sc Se Se Sc Se Se Sc Sc Se Se Sc Se Se Sc Se Se Sc Sc Se Se Sc Se Se Sc Se Se Sc Sc Se Se Sc Se Se Sc Se Se Sc Sc Se Se Sc Se Se Sc Se Se Sc Sc Se Se Sc Se Se Sc Se Se Sc Sc Se Se Sc Se Se Sc Se Se Sc Sc Se Se Sc Se Se Sc Se Se Sc Sc Se Se Sc Se Se Sc Se Se Sc Sc Se Se Sc Se Se Sc Se Se Sc Sc Se Se Sc Se Se Sc Se Se Sc Sc Se Se Sc Se Se Sc Se Se Sc Sc Se Se Sc Se Se Sc Se Se Sc Sc Se Se Sc Se Se Sc Se Se Sc", "substrate_atoms": 200, "positions_from_the_learned_potential_A": [[0.86, 4.26, 6.54], [-7.91, 8.86, 6.73], [-8.39, 10.98, 6.6], [-5.57, 14.57, 6.76], [1.54, 2.23, 6.91], [4.61, 6.53, 6.94], [2.45, 6.98, 6.8], [-3.71, 10.61, 7.11], [-1.24, 4.17, 7.08], [-9.96, 8.66, 7.15], [1.72, 5.35, 8.25], [5.25, 7.83, 8.48], [-6.97, 9.46, 8.55], [-8.18, 13.87, 8.53], [-7.81, 11.64, 8.64], [-1.72, 7.27, 8.56], [-5.62, 12.03, 8.78], [2.09, 3.11, 8.83], [-0.47, 5.4, 8.78], [-4.75, 9.9, 8.89], [-0.73, 8.54, 10.2], [4.38, 6.63, 10.32], [2.06, 6.44, 10.27], [-0.46, 2.31, 10.46], [-1.51, 4.33, 10.53], [-7.64, 8.64, 10.55], [-5.64, 14.98, 10.6], [-8.17, 10.86, 10.77], [-10.49, 10.67, 10.77], [-5.37, 8.72, 10.86], [-1.33, 7.42, 12.16], [-5.64, 11.88, 12.24], [-8.17, 14.23, 12.24], [-0.47, 5.26, 12.32], [1.73, 5.68, 12.4], [-4.38, 10.0, 12.4], [2.06, 3.47, 12.48], [0.86, 7.84, 12.55], [-11.36, 9.45, 12.56], [-7.84, 12.02, 12.64], [3.92, 8.64, 13.95], [-4.78, 13.1, 14.03], [-2.33, 6.71, 14.03], [-8.44, 10.48, 14.19], [-7.64, 15.12, 14.27], [1.53, 2.16, 14.27], [-0.73, 2.48, 14.35], [2.33, 6.25, 14.51], [1.73, 8.5, 14.51], [-6.97, 12.97, 14.59], [-4.38, 9.58, 15.9], [2.19, 3.52, 15.98], [-0.86, 5.12, 15.99], [-11.23, 9.5, 16.06], [-1.73, 7.28, 16.14], [-7.84, 11.6, 16.14], [0.47, 7.7, 16.22], [5.12, 7.38, 16.3], [-6.58, 9.72, 16.31], [1.33, 5.54, 16.38], [-6.84, 12.87, 17.69], [1.33, 2.3, 17.77], [-4.05, 10.76, 17.77], [2.58, 6.62, 17.93], [-7.64, 8.64, 18.01], [-1.53, 4.32, 18.01], [-8.69, 10.66, 18.09], [-2.06, 6.52, 18.25], [-7.44, 14.98, 18.26], [0.73, 4.41, 18.33], [-7.47, 11.75, 19.65], [0.46, 7.58, 19.78], [-11.19, 9.91, 19.75], [-6.59, 9.58, 19.79], [-4.41, 9.99, 19.85], [1.74, 5.67, 19.87], [5.14, 7.8, 19.91], [-5.27, 12.16, 20.05], [-8.33, 13.78, 19.98], [-1.77, 7.7, 20.12], [1.02, 4.27, 21.47], [-7.81, 8.77, 21.52], [-8.44, 11.0, 21.54], [-5.34, 14.86, 21.7], [-10.66, 10.78, 21.78], [4.58, 6.49, 21.74], [2.33, 6.83, 21.88], [-3.82, 10.49, 22.0], [-1.34, 4.19, 21.97], [-10.01, 8.63, 22.16], [1.8, 5.24, 23.32], [5.24, 7.95, 23.24], [-6.74, 9.56, 23.24], [-8.19, 13.54, 23.04], [-7.74, 11.58, 23.59], [-1.67, 7.2, 23.59], [-5.43, 12.09, 23.75], [-10.1, 11.52, 23.98], [-0.39, 5.49, 23.52], [-4.78, 9.86, 23.8], [-2.2, 12.9, 6.54], [1.26, 8.86, 6.73], [0.77, 10.98, 6.6], [-2.52, 5.92, 6.76], [-1.51, 10.87, 6.91], [-4.56, 6.53, 6.94], [-6.72, 6.98, 6.8], [-0.66, 1.96, 7.11], [-4.3, 12.81, 7.08], [-0.79, 8.66, 7.15], [-7.44, 5.35, 8.25], [-3.91, 7.83, 8.48], [2.2, 9.46, 8.55], [-5.13, 5.23, 8.53], [1.35, 11.64, 8.64], [-4.77, 15.91, 8.56], [-2.56, 3.38, 8.78], [-0.97, 11.75, 8.83], [-3.52, 14.04, 8.78], [-1.69, 1.26, 8.89], [-9.9, 8.54, 10.2], [-4.79, 6.63, 10.32], [-7.11, 6.44, 10.27], [-3.52, 10.95, 10.46], [-4.57, 12.97, 10.53], [1.52, 8.64, 10.55], [-2.58, 6.34, 10.6], [1.0, 10.86, 10.77], [-1.32, 10.67, 10.77], [3.8, 8.72, 10.86], [-4.38, 16.06, 12.16], [-2.58, 3.24, 12.24], [-5.12, 5.59, 12.24], [-3.53, 13.9, 12.32], [-7.44, 5.68, 12.4], [-1.33, 1.36, 12.4], [-0.99, 12.11, 12.48], [-8.31, 7.84, 12.55], [-2.19, 9.45, 12.56], [1.33, 12.02, 12.64], [-5.25, 8.64, 13.95], [-1.73, 4.46, 14.03], [-5.38, 15.36, 14.03], [0.73, 10.48, 14.19], [-4.58, 6.48, 14.27], [-1.53, 10.8, 14.27], [-3.78, 11.13, 14.35], [-6.84, 6.25, 14.51], [-7.44, 8.5, 14.51], [-3.92, 4.33, 14.59], [-1.33, 0.94, 15.9], [-0.86, 12.16, 15.98], [-3.92, 13.77, 15.99], [-2.06, 9.5, 16.06], [-4.78, 15.92, 16.14], [1.33, 11.6, 16.14], [-8.69, 7.7, 16.22], [-4.05, 7.38, 16.3], [2.58, 9.72, 16.31], [-7.84, 5.54, 16.38], [-3.78, 4.23, 17.69], [-1.73, 10.94, 17.77], [-0.99, 2.12, 17.77], [-6.58, 6.62, 17.93], [1.53, 8.64, 18.01], [-4.58, 12.96, 18.01], [0.47, 10.66, 18.09], [-5.12, 15.17, 18.25], [-4.38, 6.34, 18.26], [-2.33, 13.05, 18.33], [-4.38, 3.1, 19.69], [-8.7, 7.56, 19.71], [-2.08, 9.88, 19.73], [2.58, 9.56, 19.86], [-1.32, 1.36, 19.88], [-7.45, 5.68, 19.89], [-4.07, 7.79, 19.96], [-2.16, 3.53, 19.99], [-5.27, 5.13, 20.04], [-10.89, 7.71, 20.09], [-2.25, 12.98, 21.48], [1.29, 8.74, 21.56], [0.68, 10.92, 21.52], [-2.41, 6.23, 21.74], [-1.55, 10.8, 21.8], [-4.67, 6.47, 21.8], [-6.92, 6.78, 21.86], [-0.64, 1.93, 21.99], [-4.41, 12.87, 21.97], [-0.9, 8.6, 22.18], [-1.36, 13.82, 23.42], [-4.05, 7.55, 23.91], [2.04, 9.29, 23.92], [-5.29, 4.99, 23.14], [1.2, 11.65, 23.59], [-4.89, 16.06, 23.57], [-2.83, 3.06, 22.98], [-1.07, 11.68, 23.69], [-3.71, 14.02, 23.87], [4.29, 9.87, 23.69], [-1.42, 1.7, 46.84], [0.05, 3.75, 47.22], [3.23, 8.27, 47.22], [-1.42, 4.94, 45.31], [-3.01, 2.81, 45.16], [0.18, 0.58, 45.16], [1.64, 2.78, 45.32], [3.17, 8.17, 43.33], [0.11, 3.86, 43.33], [-1.41, 1.69, 43.25], [4.7, 7.09, 41.37], [0.11, 0.63, 41.35], [-2.94, 2.76, 41.35], [-4.47, 3.85, 39.45], [0.12, 3.85, 39.43], [3.17, 8.17, 39.43], [-1.41, 1.69, 39.42], [-2.96, 2.77, 37.51], [0.13, 0.62, 37.51], [4.7, 7.1, 37.49], [1.64, 6.02, 35.54], [3.19, 8.18, 35.52], [0.1, 3.85, 35.52], [1.64, 9.26, 33.61], [0.12, 0.61, 33.6], [-2.94, 2.77, 33.6], [4.7, 7.09, 33.59], [0.12, 3.84, 31.68], [3.17, 8.19, 31.68], [1.64, 6.02, 31.66], [1.65, 9.26, 29.74], [-2.9, 2.77, 29.77], [0.13, 0.55, 29.69], [-1.41, 1.68, 27.86], [3.23, 8.13, 27.81], [0.09, 3.85, 27.78], [-10.53, 8.13, 27.7], [0.13, 0.67, 25.83], [-2.92, 2.78, 26.01], [1.72, 9.14, 25.88], [-7.53, 6.02, 46.84], [-6.06, 8.07, 47.22], [-2.88, 12.6, 47.22], [-7.53, 9.26, 45.31], [-9.12, 7.13, 45.16], [-5.93, 4.9, 45.16], [-4.47, 7.1, 45.32], [-2.94, 12.49, 43.33], [-6.0, 8.18, 43.33], [-7.52, 6.01, 43.25], [-1.41, 11.42, 41.37], [-6.0, 4.95, 41.35], [-9.05, 7.08, 41.35], [-10.58, 8.17, 39.45], [-6.0, 8.17, 39.43], [-2.94, 12.5, 39.43], [-7.53, 6.01, 39.42], [-9.07, 7.09, 37.51], [-5.98, 4.94, 37.51], [-1.41, 11.42, 37.49], [-4.47, 10.34, 35.54], [-2.92, 12.5, 35.52], [-6.01, 8.17, 35.52], [-4.47, 13.58, 33.61], [-6.0, 4.93, 33.6], [-9.05, 7.09, 33.6], [-1.41, 11.42, 33.59], [-5.99, 8.16, 31.68], [-2.94, 12.51, 31.68], [-4.47, 10.34, 31.66], [-4.46, 13.58, 29.62], [-9.06, 7.1, 29.69], [-6.02, 4.93, 29.74], [-7.59, 6.07, 27.73], [-2.98, 12.51, 27.59], [-5.93, 8.13, 27.8], [-4.47, 3.86, 27.89], [-5.96, 4.97, 26.02], [-8.88, 7.36, 25.83], [-4.59, 13.11, 25.39], [-1.42, 8.18, 46.84], [0.05, 10.24, 47.22], [-2.88, 6.11, 47.22], [-1.42, 11.42, 45.31], [-3.01, 9.29, 45.16], [0.18, 7.06, 45.16], [1.64, 9.26, 45.32], [-2.94, 6.01, 43.33], [0.11, 10.34, 43.33], [-1.41, 8.18, 43.25], [-1.41, 4.93, 41.37], [0.11, 7.11, 41.35], [-2.94, 9.24, 41.35], [-4.47, 10.33, 39.45], [0.12, 10.33, 39.43], [-2.94, 6.01, 39.43], [-1.41, 8.18, 39.42], [-2.96, 9.25, 37.51], [0.13, 7.1, 37.51], [-1.41, 4.93, 37.49], [-4.47, 3.86, 35.54], [-2.92, 6.02, 35.52], [0.1, 10.33, 35.52], [-4.47, 7.1, 33.61], [0.12, 7.09, 33.6], [-2.94, 9.26, 33.6], [-1.41, 4.93, 33.59], [0.12, 10.32, 31.68], [-2.94, 6.03, 31.68], [-4.47, 3.85, 31.66], [-4.46, 7.07, 29.74], [-2.89, 9.24, 29.79], [0.1, 7.1, 29.76], [-1.39, 8.21, 27.85], [-2.89, 6.02, 27.73], [0.15, 10.33, 27.75], [1.63, 5.99, 27.87], [0.12, 7.1, 25.97], [-2.82, 9.35, 25.95], [-4.42, 7.1, 25.84], [-7.53, 12.5, 46.84], [-6.06, 14.56, 47.22], [-8.99, 10.44, 47.22], [4.7, 7.1, 45.31], [3.1, 4.97, 45.16], [-5.93, 11.38, 45.16], [-4.47, 13.58, 45.32], [-9.05, 10.33, 43.33], [-6.0, 14.66, 43.33], [-7.52, 12.5, 43.25], [-7.52, 9.25, 41.37], [-6.0, 11.43, 41.35], [3.17, 4.92, 41.35], [1.64, 6.01, 39.45], [-6.0, 14.66, 39.43], [-9.05, 10.33, 39.43], [-7.53, 12.5, 39.42], [3.15, 4.93, 37.51], [-5.98, 11.42, 37.51], [-7.52, 9.26, 37.49], [-10.58, 8.18, 35.54], [-9.04, 10.34, 35.52], [-6.01, 14.65, 35.52], [1.64, 2.78, 33.61], [-6.0, 11.42, 33.6], [3.17, 4.93, 33.6], [-7.52, 9.25, 33.59], [-5.99, 14.64, 31.68], [-9.05, 10.35, 31.68], [-10.58, 8.18, 31.66], [1.61, 2.76, 29.75], [3.18, 4.94, 29.78], [-5.99, 11.44, 29.78], [-7.54, 12.52, 27.88], [-9.07, 10.36, 27.86], [-5.9, 14.55, 27.45], [-4.42, 10.31, 27.9], [-6.21, 11.05, 26.2], [3.2, 5.0, 26.01], [1.72, 2.79, 25.9]], "relaxed_positions_A": [[0.86, 4.26, 6.54], [-7.91, 8.86, 6.73], [-8.39, 10.98, 6.6], [-5.57, 14.57, 6.76], [1.54, 2.23, 6.91], [4.61, 6.53, 6.94], [2.45, 6.98, 6.8], [-3.71, 10.61, 7.11], [-1.24, 4.17, 7.08], [-9.96, 8.66, 7.15], [1.72, 5.35, 8.25], [5.25, 7.83, 8.48], [-6.97, 9.46, 8.55], [-8.18, 13.87, 8.53], [-7.81, 11.64, 8.64], [-1.72, 7.27, 8.56], [-5.62, 12.03, 8.78], [2.09, 3.11, 8.83], [-0.47, 5.4, 8.78], [-4.75, 9.9, 8.89], [-0.73, 8.54, 10.2], [4.38, 6.63, 10.32], [2.06, 6.44, 10.27], [-0.46, 2.31, 10.46], [-1.51, 4.33, 10.53], [-7.64, 8.64, 10.55], [-5.64, 14.98, 10.6], [-8.17, 10.86, 10.77], [-10.49, 10.67, 10.77], [-5.37, 8.72, 10.86], [-1.33, 7.42, 12.16], [-5.64, 11.88, 12.24], [-8.17, 14.23, 12.24], [-0.47, 5.26, 12.32], [1.73, 5.68, 12.4], [-4.38, 10.0, 12.4], [2.06, 3.47, 12.48], [0.86, 7.84, 12.55], [-11.36, 9.45, 12.56], [-7.84, 12.02, 12.64], [3.92, 8.64, 13.95], [-4.78, 13.1, 14.03], [-2.33, 6.71, 14.03], [-8.44, 10.48, 14.19], [-7.64, 15.12, 14.27], [1.53, 2.16, 14.27], [-0.73, 2.48, 14.35], [2.33, 6.25, 14.51], [1.73, 8.5, 14.51], [-6.97, 12.97, 14.59], [-4.38, 9.58, 15.9], [2.19, 3.52, 15.98], [-0.86, 5.12, 15.99], [-11.23, 9.5, 16.06], [-1.73, 7.28, 16.14], [-7.84, 11.6, 16.14], [0.47, 7.7, 16.22], [5.12, 7.38, 16.3], [-6.58, 9.72, 16.31], [1.33, 5.54, 16.38], [-6.84, 12.87, 17.69], [1.33, 2.3, 17.77], [-4.05, 10.76, 17.77], [2.58, 6.62, 17.93], [-7.64, 8.64, 18.01], [-1.53, 4.32, 18.01], [-8.69, 10.66, 18.09], [-2.06, 6.52, 18.25], [-7.44, 14.98, 18.26], [0.73, 4.41, 18.33], [-7.47, 11.75, 19.64], [0.46, 7.58, 19.78], [-11.19, 9.91, 19.75], [-6.59, 9.58, 19.78], [-4.41, 9.99, 19.86], [1.74, 5.68, 19.87], [5.14, 7.8, 19.9], [-5.27, 12.16, 20.04], [-8.33, 13.78, 19.97], [-1.77, 7.7, 20.12], [1.02, 4.27, 21.47], [-7.82, 8.77, 21.5], [-8.44, 10.99, 21.53], [-5.35, 14.86, 21.7], [-10.66, 10.78, 21.78], [4.57, 6.49, 21.73], [2.33, 6.84, 21.86], [-3.82, 10.49, 22.0], [-1.34, 4.19, 21.96], [-10.02, 8.62, 22.16], [1.8, 5.24, 23.31], [5.23, 7.95, 23.22], [-6.72, 9.56, 23.21], [-8.21, 13.52, 23.01], [-7.74, 11.57, 23.59], [-1.68, 7.19, 23.59], [-5.43, 12.08, 23.75], [-10.11, 11.53, 23.97], [-0.4, 5.48, 23.51], [-4.78, 9.85, 23.8], [-2.2, 12.9, 6.54], [1.26, 8.86, 6.73], [0.77, 10.98, 6.6], [-2.52, 5.92, 6.76], [-1.51, 10.87, 6.91], [-4.56, 6.53, 6.94], [-6.72, 6.98, 6.8], [-0.66, 1.96, 7.11], [-4.3, 12.81, 7.08], [-0.79, 8.66, 7.15], [-7.44, 5.35, 8.25], [-3.91, 7.83, 8.48], [2.2, 9.46, 8.55], [-5.13, 5.23, 8.53], [1.35, 11.64, 8.64], [-4.77, 15.91, 8.56], [-2.56, 3.38, 8.78], [-0.97, 11.75, 8.83], [-3.52, 14.04, 8.78], [-1.69, 1.26, 8.89], [-9.9, 8.54, 10.2], [-4.79, 6.63, 10.32], [-7.11, 6.44, 10.27], [-3.52, 10.95, 10.46], [-4.57, 12.97, 10.53], [1.52, 8.64, 10.55], [-2.58, 6.34, 10.6], [1.0, 10.86, 10.77], [-1.32, 10.67, 10.77], [3.8, 8.72, 10.86], [-4.38, 16.06, 12.16], [-2.58, 3.24, 12.24], [-5.12, 5.59, 12.24], [-3.53, 13.9, 12.32], [-7.44, 5.68, 12.4], [-1.33, 1.36, 12.4], [-0.99, 12.11, 12.48], [-8.31, 7.84, 12.55], [-2.19, 9.45, 12.56], [1.33, 12.02, 12.64], [-5.25, 8.64, 13.95], [-1.73, 4.46, 14.03], [-5.38, 15.36, 14.03], [0.73, 10.48, 14.19], [-4.58, 6.48, 14.27], [-1.53, 10.8, 14.27], [-3.78, 11.13, 14.35], [-6.84, 6.25, 14.51], [-7.44, 8.5, 14.51], [-3.92, 4.33, 14.59], [-1.33, 0.94, 15.9], [-0.86, 12.16, 15.98], [-3.92, 13.77, 15.99], [-2.06, 9.5, 16.06], [-4.78, 15.92, 16.14], [1.33, 11.6, 16.14], [-8.69, 7.7, 16.22], [-4.05, 7.38, 16.3], [2.58, 9.72, 16.31], [-7.84, 5.54, 16.38], [-3.78, 4.23, 17.69], [-1.73, 10.94, 17.77], [-0.99, 2.12, 17.77], [-6.58, 6.62, 17.93], [1.53, 8.64, 18.01], [-4.58, 12.96, 18.01], [0.47, 10.66, 18.09], [-5.12, 15.17, 18.25], [-4.38, 6.34, 18.26], [-2.33, 13.05, 18.33], [-4.37, 3.1, 19.7], [-8.71, 7.56, 19.71], [-2.08, 9.88, 19.72], [2.59, 9.56, 19.86], [-1.32, 1.36, 19.88], [-7.45, 5.68, 19.89], [-4.07, 7.79, 19.96], [-2.16, 3.53, 19.98], [-5.26, 5.13, 20.04], [-10.89, 7.71, 20.1], [-2.25, 12.98, 21.47], [1.28, 8.75, 21.56], [0.66, 10.91, 21.51], [-2.41, 6.23, 21.74], [-1.56, 10.8, 21.79], [-4.68, 6.48, 21.8], [-6.92, 6.79, 21.85], [-0.63, 1.94, 21.99], [-4.41, 12.86, 21.96], [-0.92, 8.6, 22.18], [-1.36, 13.83, 23.4], [-4.07, 7.54, 23.91], [2.03, 9.29, 23.93], [-5.31, 4.98, 23.09], [1.19, 11.65, 23.58], [-4.9, 16.05, 23.56], [-2.85, 3.04, 22.93], [-1.08, 11.68, 23.69], [-3.72, 14.02, 23.86], [4.28, 9.86, 23.68], [-1.4, 1.7, 46.86], [0.06, 3.75, 47.24], [3.25, 8.27, 47.24], [-1.4, 4.94, 45.33], [-2.99, 2.81, 45.18], [0.2, 0.58, 45.19], [1.66, 2.77, 45.34], [3.19, 8.17, 43.36], [0.13, 3.86, 43.36], [-1.4, 1.69, 43.27], [4.72, 7.09, 41.4], [0.13, 0.63, 41.37], [-2.92, 2.76, 41.38], [-4.45, 3.85, 39.47], [0.13, 3.85, 39.45], [3.19, 8.17, 39.46], [-1.4, 1.69, 39.44], [-2.94, 2.77, 37.54], [0.15, 0.62, 37.54], [4.72, 7.09, 37.51], [1.66, 6.01, 35.57], [3.2, 8.18, 35.55], [0.12, 3.85, 35.54], [1.66, 9.26, 33.64], [0.13, 0.61, 33.63], [-2.92, 2.77, 33.62], [4.72, 7.09, 33.61], [0.13, 3.84, 31.71], [3.19, 8.19, 31.71], [1.66, 6.01, 31.68], [1.67, 9.26, 29.76], [-2.89, 2.78, 29.77], [0.16, 0.54, 29.68], [-1.39, 1.68, 27.86], [3.25, 8.14, 27.82], [0.1, 3.86, 27.79], [-10.52, 8.13, 27.68], [0.14, 0.68, 25.83], [-2.9, 2.78, 26.01], [1.73, 9.15, 25.9], [-7.51, 6.02, 46.86], [-6.05, 8.07, 47.24], [-2.86, 12.59, 47.24], [-7.51, 9.26, 45.33], [-9.1, 7.13, 45.18], [-5.92, 4.9, 45.19], [-4.46, 7.1, 45.34], [-2.92, 12.49, 43.36], [-5.98, 8.18, 43.36], [-7.51, 6.01, 43.27], [-1.4, 11.41, 41.4], [-5.98, 4.95, 41.37], [-9.03, 7.08, 41.38], [-10.56, 8.17, 39.47], [-5.98, 8.17, 39.45], [-2.92, 12.49, 39.46], [-7.51, 6.01, 39.44], [-9.05, 7.09, 37.54], [-5.96, 4.94, 37.54], [-1.39, 11.41, 37.51], [-4.45, 10.34, 35.57], [-2.91, 12.5, 35.55], [-5.99, 8.17, 35.54], [-4.45, 13.58, 33.64], [-5.98, 4.93, 33.63], [-9.03, 7.09, 33.62], [-1.39, 11.41, 33.61], [-5.98, 8.16, 31.71], [-2.92, 12.51, 31.71], [-4.45, 10.34, 31.68], [-4.43, 13.58, 29.64], [-9.05, 7.1, 29.68], [-6.0, 4.93, 29.75], [-7.55, 6.07, 27.73], [-2.96, 12.52, 27.6], [-5.91, 8.13, 27.83], [-4.45, 3.86, 27.88], [-5.94, 4.97, 26.01], [-8.86, 7.37, 25.83], [-4.58, 13.1, 25.4], [-1.4, 8.18, 46.86], [0.06, 10.23, 47.24], [-2.86, 6.11, 47.24], [-1.4, 11.42, 45.33], [-2.99, 9.29, 45.18], [0.2, 7.06, 45.19], [1.66, 9.26, 45.34], [-2.92, 6.01, 43.36], [0.13, 10.34, 43.36], [-1.4, 8.17, 43.27], [-1.4, 4.93, 41.4], [0.13, 7.11, 41.37], [-2.92, 9.24, 41.38], [-4.45, 10.33, 39.47], [0.13, 10.33, 39.45], [-2.92, 6.01, 39.46], [-1.4, 8.17, 39.44], [-2.94, 9.25, 37.54], [0.15, 7.1, 37.54], [-1.39, 4.93, 37.51], [-4.45, 3.85, 35.57], [-2.91, 6.02, 35.55], [0.12, 10.33, 35.54], [-4.45, 7.1, 33.64], [0.13, 7.09, 33.63], [-2.92, 9.25, 33.62], [-1.39, 4.93, 33.61], [0.13, 10.32, 31.71], [-2.92, 6.03, 31.71], [-4.45, 3.85, 31.68], [-4.44, 7.07, 29.76], [-2.88, 9.24, 29.8], [0.13, 7.1, 29.77], [-1.37, 8.2, 27.85], [-2.88, 6.02, 27.74], [0.16, 10.33, 27.76], [1.65, 6.0, 27.87], [0.15, 7.11, 25.97], [-2.81, 9.33, 25.95], [-4.41, 7.1, 25.86], [-7.51, 12.5, 46.86], [-6.05, 14.56, 47.24], [-8.97, 10.43, 47.24], [4.71, 7.1, 45.33], [3.12, 4.97, 45.18], [-5.92, 11.38, 45.19], [-4.46, 13.58, 45.34], [-9.03, 10.33, 43.36], [-5.98, 14.66, 43.36], [-7.51, 12.49, 43.27], [-7.51, 9.25, 41.4], [-5.98, 11.43, 41.37], [3.19, 4.92, 41.38], [1.66, 6.01, 39.47], [-5.98, 14.65, 39.45], [-9.03, 10.33, 39.46], [-7.51, 12.49, 39.44], [3.17, 4.93, 37.54], [-5.96, 11.42, 37.54], [-7.5, 9.25, 37.51], [-10.56, 8.18, 35.57], [-9.02, 10.34, 35.55], [-5.99, 14.65, 35.54], [1.66, 2.77, 33.64], [-5.98, 11.41, 33.63], [3.19, 4.93, 33.62], [-7.51, 9.25, 33.61], [-5.98, 14.64, 31.71], [-9.03, 10.35, 31.71], [-10.56, 8.17, 31.68], [1.63, 2.76, 29.76], [3.19, 4.94, 29.79], [-5.96, 11.44, 29.78], [-7.52, 12.52, 27.89], [-9.06, 10.36, 27.85], [-5.88, 14.54, 27.44], [-4.4, 10.31, 27.9], [-6.2, 11.04, 26.2], [3.21, 5.0, 26.01], [1.72, 2.8, 25.9]], "largest_force_eV_per_A": 0.05}, "run_times": ["structure search with the learned potential PET-MAD and D3 (360 atoms): 600 s on 16 vCPUs (AMD EPYC).", "r²SCAN+rVV10 potentials and edges of a bulk crystal in our DFT code, 2 runs (20 to 40 atoms): 9 s each on 16 vCPUs (AMD EPYC).", "HSE06 band edges of a bulk crystal in our DFT code, 2 runs (20 to 40 atoms): 12 to 35 s each on 60 vCPUs (AMD EPYC).", "r²SCAN+rVV10 relaxation of a slab in our DFT code, 2 runs (360 atoms): 949 to 971 s each on 60 vCPUs (Intel Xeon).", "r²SCAN+rVV10 single point of a slab in our DFT code, 2 runs (360 atoms): 329 to 545 s each on 60 vCPUs (Intel Xeon).", "r²SCAN+rVV10 relaxation of a slab in our DFT code, 3 runs (160 to 200 atoms): 202 to 482 s each on 16 vCPUs (AMD EPYC, Intel Xeon).", "r²SCAN+rVV10 single point of a slab in our DFT code, 3 runs (160 to 200 atoms): 130 to 189 s each on 16 vCPUs (AMD EPYC, Intel Xeon)."]}